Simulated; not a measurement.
{"material": "P6₃/mmc Mg(0001) on F-43m GaN(111)A", "family": "metals on semiconductors and insulators", "design": {"substrate": "GaN F-43m", "film": "Mg", "fit": 1}, "method": "One abrupt interface between two stoichiometric slabs in vacuum, at 0 K, with the film strained to the substrate. Indices are on the axes of each space group's standard setting. Each crystal was relaxed beforehand in r²SCAN+rVV10 in VASP. The learned potential PET-MAD ranked its faces and endings, and with D3 chose the arrangement, and but for magnetic metals and some other magnets set the film's thinning and inner displacements and each slab's far face, which DFT holds as they are. r²SCAN+rVV10 in our DFT code (PAW, 480 eV, dipole correction) relaxed up to 6 Å on each side of the interface, and the same atoms of each slab alone, for up to three pairs of endings. The values are those of the pair with the highest work of separation less the cost of its two cuts, which is the potential's less what the bare slabs gain in DFT. Band edges are those of the unstrained bulk crystals in HSE06, plus any spin–orbit shift from r²SCAN in VASP, lined up by the atoms' potentials in each slab's middle, and followed to the interface along any field there.", "check_against_measurements": {"summary": "The barriers were compared with published measurements on 249 pairs, whatever face was measured and with a pair's two barriers related by its measured gap, and were 0.45 eV off for electrons and 0.53 for holes (root mean square), with the largest misses on wide gaps. Their differences between two substrates under one metal beat predicting none, though for electrons only narrowly without the gaps of over 5 eV, but those between two metals on one substrate didn't: they were 0.44 eV off against 0.38, though 70% of those measured at 0.2 eV or more had the right sign. The works were compared with those of 62 pairs, mostly from liquid drops on ceramics or glass and then raised by 28% (the median by which the solid metals' calculated surface energies exceed their liquids' measured surface tensions), and were 0.76 J/m² too high on average, most of all on nitrides, SiC and diamond, and their differences were worse than predicting none (1.04 against 0.54 J/m²). The dipole is unchecked. Where two metals' barriers were calculated to differ by 0.65 eV or more, the measured difference was typically a third of that, so a ranking of metals is the calculation's, and may not hold in real contacts. The 25 electron barriers that were calculated at 0.6 eV or less, with 1.5 eV or more for holes, were 0.5 eV too low on average. About a fifth of the library was added after this comparison: most of its magnets, ordered alloys and semimetals, every crystal of over 24 atoms, and those with Pr, Nd or a noble gas. Eleven electron barriers with those metals, seven of them Cr's, were then 0.77 eV off, or 0.43 without Cr on BN, which was 2.2 eV too low. Three more were stopped unfinished.", "properties": {"electron barrier": {"bar": "missed, with an error in a change of substrate of 0.63 eV, against a bar of 0.40 and 1.31 for predicting no change", "least_change_taken_as_resolved": "0.65 eV"}, "hole barrier": {"bar": "missed, with an error in a change of substrate of 0.80 eV, against a bar of 0.40 and 1.71 for predicting no change", "least_change_taken_as_resolved": "0.8 eV"}}, "failed": {"a barrier's change between two metals on one substrate": "an error of 0.44 eV, against a bar of 0.40 and 0.38 for predicting no change", "work of separation": "an error in a change of 1.04 J/m², against a bar of 0.45 and 0.54 for predicting no change"}}, "known_limit": "Against measurements of liquid metals on crystals with a gap, this method's works of separation did worse than predicting no change. They are those of ideal, clean faces, and can be many times the measured ones, above all on diamond, SiC and nitrides. Our DFT code often warns that a k-mesh, which is shifted off Γ, lacks the crystal's symmetry. For 107 bulk crystals with that warning, the HSE06 gaps were within 0.1 eV of VASP's. Its effect on the slabs is untested.", "warnings": ["Nothing tests how far the two crystals would react in time, or whether this interface could be grown. Other faces, endings or oxygen contents can give very different values."], "caution": "Some of these results are doubtful; see the notes after them.", "substrate": {"formula": "GaN", "space_group": "F-43m", "lattice_lengths_A": [4.497, 4.497, 4.497], "face": "(111)A", "cells_in_the_ending": 4, "outer_planes_before_relaxing": "N, Ga₄ at 1.9 Å, N₄ at 2.6 Å", "on_the_relaxed_bare_face": "each element's outermost atom lies at a depth of 0.0 Å for N and 1.1 Å for Ga", "hse06_gap_eV": 3.0, "r2scan_rvv10_gap_without_spin_orbit_coupling_eV": 2.14, "spin_orbit_coupling_included": true, "bare_ionisation_energy_eV": 7.6, "bare_electron_affinity_eV": 4.59}, "film": {"formula": "Mg", "space_group": "P6_3/mmc", "lattice_lengths_A": [3.142, 3.142, 5.236], "face": "(0001)", "cells_in_the_ending": 1, "outer_planes_before_relaxing": "Mg, Mg at 2.6 Å", "note": "The lattice lengths are the unstrained crystal's, and the bare levels the strained film's.", "bare_work_function_eV": 3.88}, "fit": "4 cells of Mg(0001) on 4 of GaN(111)A, with [2-1-10] along [10-1], in 35.0 Å² and 92 atoms; the film is strained by +1.2% and +1.2% in the plane and −0.5% along its normal", "values": {"electron_barrier_eV": 0.85, "hole_barrier_eV": 2.16, "work_of_separation_J_per_m2": 2.89, "shortest_distance_across_A": 1.98, "interface_dipole_eV": -1.57}, "standard_errors": {"electron_barrier_eV": 0.08, "hole_barrier_eV": 0.08, "interface_dipole_eV": 0.08}, "definitions": {"electron_barrier_eV": "The substrate's conduction edge less the Fermi level.", "hole_barrier_eV": "The Fermi level less the substrate's valence edge.", "work_of_separation_J_per_m2": "The energy to part the interface into two relaxed slabs, with the film still strained.", "shortest_distance_across_A": "The shortest distance between an atom of the substrate and one of the film.", "interface_dipole_eV": "How far joining raises the film's levels against the substrate's, from where a common vacuum level puts them.", "standard_errors": "Rough allowances for tied endings, a field in a slab, charge in r²SCAN's bands or a semimetal's gap on the k-mesh. They aren't statistical, and leave out the method's own error."}, "search": ["the learned potential PET-MAD, with D3's dispersion, relaxed 32 placings of 2 pairs of endings, and has a work of separation of 2.82 J/m² for this one", "GaN(111)A is made neutral by a partly filled outer plane, and ends, before relaxing and in 4 cells of its face, in N, Ga₄ at 1.9 Å, N₄ at 2.6 Å", "Mg ends, before relaxing and in one cell of its face, in Mg, Mg at 2.6 Å"], "other_endings": [], "bonding": "shortest distance across 1.98 Å (Mg–N, the film's atom first); contacts within 1.17 times their covalent radii and 0.7 Å of both atoms' shortest: Mg–N 8.6 per nm² at 1.98 Å, Mg–Ga 8.6 per nm² at 2.93–2.94 Å", "structure": {"cell_A": [[6.359, 0.0, 0.0], [-3.18, 5.507, 0.0], [0.0, 0.0, 48.0]], "symbols": "N N N Ga Ga Ga Ga N N N N Ga Ga Ga Ga N N N N Ga Ga Ga Ga N N N N Ga Ga Ga Ga N N N N Ga Ga Ga Ga N N N N Ga Ga Ga Ga N N N N Ga Ga Ga Ga N N N N Ga Ga Ga Ga N N N N Ga Ga Ga Ga N Mg Mg Mg Mg Mg Mg Mg Mg Mg Mg Mg Mg Mg Mg Mg Mg Mg Mg Mg Mg", "substrate_atoms": 72, "positions_from_the_learned_potential_A": [[4.75, 2.77, 7.05], [3.18, 5.47, 7.05], [1.62, 2.77, 7.04], [0.0, 3.42, 7.66], [1.38, 1.04, 7.66], [3.18, 3.67, 7.59], [4.99, 1.04, 7.66], [0.0, 3.69, 9.59], [1.61, 0.91, 9.59], [3.18, 3.67, 9.61], [4.75, 0.91, 9.59], [1.61, 4.58, 10.23], [3.18, 1.86, 10.23], [-1.61, 4.58, 10.23], [0.0, 1.84, 10.26], [1.59, 4.59, 12.18], [3.18, 1.84, 12.18], [-1.59, 4.59, 12.18], [-0.0, 1.84, 12.18], [0.0, 0.0, 12.83], [-1.59, 2.75, 12.83], [3.18, 0.0, 12.83], [1.59, 2.75, 12.83], [0.0, 0.0, 14.78], [-1.59, 2.75, 14.78], [3.18, 0.0, 14.78], [1.59, 2.75, 14.78], [1.59, 0.92, 15.43], [-0.0, 3.67, 15.43], [4.77, 0.92, 15.43], [3.18, 3.67, 15.43], [1.59, 0.92, 17.37], [-0.0, 3.67, 17.37], [4.77, 0.92, 17.37], [3.18, 3.67, 17.37], [3.18, 1.84, 18.02], [1.59, 4.59, 18.02], [-0.0, 1.84, 18.02], [-1.59, 4.59, 18.02], [3.18, 1.84, 19.97], [1.59, 4.59, 19.97], [-0.0, 1.84, 19.97], [-1.59, 4.59, 19.97], [-1.59, 2.75, 20.62], [-0.0, 0.0, 20.62], [1.59, 2.75, 20.62], [3.18, 0.0, 20.62], [-1.59, 2.75, 22.57], [-0.0, 0.0, 22.57], [1.59, 2.75, 22.57], [3.18, 0.0, 22.57], [-0.0, 3.67, 23.21], [1.59, 0.92, 23.21], [3.18, 3.67, 23.21], [4.77, 0.92, 23.21], [0.0, 3.67, 25.16], [1.59, 0.92, 25.16], [3.17, 3.67, 25.16], [4.77, 0.92, 25.17], [1.59, 4.59, 25.8], [3.18, 1.84, 25.8], [-1.59, 4.59, 25.78], [0.0, 1.84, 25.8], [1.58, 4.58, 27.76], [3.17, 1.84, 27.76], [-1.6, 4.59, 27.71], [0.0, 1.84, 27.76], [-3.17, 5.5, 28.43], [-1.6, 2.77, 28.43], [-0.02, 5.5, 28.43], [1.58, 2.75, 28.44], [1.58, 2.75, 30.42], [-1.6, 4.58, 40.96], [-0.01, 5.5, 38.35], [-1.6, 4.58, 35.77], [0.0, 5.5, 33.27], [-1.6, 4.58, 30.73], [1.58, 4.58, 40.96], [3.17, 5.5, 38.35], [1.58, 4.58, 35.77], [3.17, 5.5, 33.27], [1.58, 4.72, 30.66], [-0.01, 1.82, 40.96], [1.58, 2.74, 38.35], [-0.01, 1.82, 35.77], [1.58, 2.75, 32.86], [-0.13, 1.76, 30.65], [3.17, 1.82, 40.96], [4.76, 2.74, 38.35], [3.17, 1.82, 35.77], [4.76, 2.73, 33.27], [3.29, 1.76, 30.65]], "relaxed_positions_A": [[4.75, 2.77, 7.05], [3.18, 5.47, 7.05], [1.62, 2.77, 7.04], [0.0, 3.42, 7.66], [1.38, 1.04, 7.66], [3.18, 3.67, 7.59], [4.99, 1.04, 7.66], [0.0, 3.69, 9.59], [1.61, 0.91, 9.59], [3.18, 3.67, 9.61], [4.75, 0.91, 9.59], [1.61, 4.58, 10.23], [3.18, 1.86, 10.23], [-1.61, 4.58, 10.23], [0.0, 1.84, 10.26], [1.59, 4.59, 12.18], [3.18, 1.84, 12.18], [-1.59, 4.59, 12.18], [0.0, 1.84, 12.18], [0.0, 0.0, 12.83], [-1.59, 2.75, 12.83], [3.18, 0.0, 12.83], [1.59, 2.75, 12.83], [0.0, 0.0, 14.78], [-1.59, 2.75, 14.78], [3.18, 0.0, 14.78], [1.59, 2.75, 14.78], [1.59, 0.92, 15.43], [0.0, 3.67, 15.43], [4.77, 0.92, 15.43], [3.18, 3.67, 15.43], [1.59, 0.92, 17.37], [0.0, 3.67, 17.37], [4.77, 0.92, 17.37], [3.18, 3.67, 17.37], [3.18, 1.84, 18.02], [1.59, 4.59, 18.02], [0.0, 1.84, 18.02], [-1.59, 4.59, 18.02], [3.18, 1.84, 19.97], [1.59, 4.59, 19.97], [0.0, 1.84, 19.97], [-1.59, 4.59, 19.97], [-1.59, 2.75, 20.62], [0.0, 0.0, 20.62], [1.59, 2.75, 20.62], [3.18, 0.0, 20.62], [-1.59, 2.75, 22.57], [0.0, 0.0, 22.57], [1.59, 2.75, 22.57], [3.18, 0.0, 22.57], [0.0, 3.67, 23.21], [1.59, 0.92, 23.21], [3.18, 3.67, 23.21], [4.77, 0.92, 23.21], [0.0, 3.67, 25.16], [1.59, 0.92, 25.16], [3.18, 3.67, 25.16], [4.77, 0.92, 25.16], [1.59, 4.59, 25.8], [3.18, 1.83, 25.8], [-1.59, 4.59, 25.79], [-0.0, 1.84, 25.8], [1.59, 4.58, 27.75], [3.18, 1.84, 27.75], [-1.59, 4.59, 27.73], [0.0, 1.84, 27.75], [-3.18, 5.51, 28.44], [-1.59, 2.76, 28.44], [-0.0, 5.5, 28.44], [1.59, 2.75, 28.42], [1.59, 2.75, 30.37], [-1.58, 4.58, 41.09], [0.01, 5.5, 38.49], [-1.58, 4.58, 35.9], [0.01, 5.5, 33.35], [-1.59, 4.59, 30.74], [1.6, 4.58, 41.09], [3.19, 5.5, 38.49], [1.6, 4.58, 35.9], [3.19, 5.5, 33.35], [1.59, 4.7, 30.72], [0.01, 1.83, 41.09], [1.6, 2.74, 38.49], [0.01, 1.82, 35.9], [1.6, 2.75, 33.03], [-0.1, 1.77, 30.72], [3.19, 1.83, 41.09], [4.78, 2.74, 38.49], [3.19, 1.82, 35.9], [4.77, 2.74, 33.35], [3.28, 1.77, 30.72]], "largest_force_eV_per_A": 0.031}, "notes_on_the_results": {"warnings": ["The slab of GaN carries a field, by which its levels are put 0.53 eV lower at the interface than in its middle. The values are less sure for that.", "Alone, the slab of GaN has states deep in its gap, as a face that isn't fully reconstructed does. Its bare levels, the dipole and the work may therefore be far from a real surface's, and so may the line-up where the crystals hardly bond.", "Alone, the slab of GaN has rearranged, moving an atom of N by 3.2 Å. Its bare levels are that slab's, and the work is measured against it."]}, "run_times": ["structure search with the learned potential PET-MAD and D3 (92 atoms): 148 s on 16 vCPUs (Intel Xeon).", "r²SCAN+rVV10 potentials and edges of a bulk crystal in our DFT code (2 atoms): 6 s on 16 vCPUs (AMD EPYC).", "HSE06 band edges of a bulk crystal in our DFT code (2 atoms): 4 s on 16 vCPUs (AMD EPYC).", "r²SCAN+rVV10 relaxation of a slab in our DFT code, 3 runs (20 to 92 atoms): 19 to 233 s each on 16 vCPUs (AMD EPYC, Intel Xeon).", "r²SCAN+rVV10 single point of a slab in our DFT code, 3 runs (20 to 92 atoms): 16 to 147 s each on 16 vCPUs (AMD EPYC, Intel Xeon)."]}